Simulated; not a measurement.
{"material": "F-43m AlP(110) on F-43m BN(110)", "family": "junctions of semiconductors and insulators", "design": {"substrate": "BN F-43m", "film": "AlP", "fit": 1}, "method": "One abrupt interface between two stoichiometric slabs in vacuum, at 0 K, with the film strained to the substrate. Indices are on the axes of each space group's standard setting. Each crystal was relaxed beforehand in r²SCAN+rVV10 in VASP. The learned potential PET-MAD ranked its faces and endings, and with D3 chose the arrangement, and but for magnetic metals and some other magnets set the film's thinning and inner displacements and each slab's far face, which DFT holds as they are. r²SCAN+rVV10 in our DFT code (PAW, 480 eV, dipole correction) relaxed up to 6 Å on each side of the interface, and the same atoms of each slab alone, for up to three pairs of endings. The values are those of the pair with the highest work of separation less the cost of its two cuts, which is the potential's less what the bare slabs gain in DFT. Band edges are those of the unstrained bulk crystals in HSE06, plus any spin–orbit shift from r²SCAN in VASP, lined up by the atoms' potentials in each slab's middle, and followed to the interface along any field there.", "check_against_measurements": {"summary": "The valence offsets were compared with published measurements on 103 pairs, whatever face was measured, and the conduction offsets on 40, many of them derived from measured gaps. They were 0.91 and 0.93 eV off (root mean square). Half of the valence offsets were within 0.38 eV, but 19 missed by over 1 eV, and the worst by 3.9 eV. Sorted afterwards, those with a face that is said to be made neutral by a partly filled plane, or with a warning of a field, did no better than predicting no change, and those with a gap of over 6 eV were about 1.2 eV off. The work and the dipole are unchecked. About a fifth of the library was added after this comparison: most of its magnets, ordered alloys and semimetals, every crystal of over 24 atoms, and those with Pr, Nd or a noble gas.", "properties": {"valence offset": {"bar": "missed, with a mean error in a change of 0.92 eV, against a bar of 0.35 and 1.76 for predicting no change", "least_change_taken_as_resolved": "0.95 eV"}, "conduction offset": {"bar": "missed, with a mean error in a change of 0.70 eV, against a bar of 0.35 and 1.42 for predicting no change", "least_change_taken_as_resolved": "0.95 eV"}}}, "known_limit": "Our DFT code often warns that a k-mesh, which is shifted off Γ, lacks the crystal's symmetry. For 107 bulk crystals with that warning, the HSE06 gaps were within 0.1 eV of VASP's. Its effect on the slabs is untested.", "warnings": ["Nothing tests how far the two crystals would react in time, or whether this interface could be grown. Other faces, endings or oxygen contents can give very different values."], "substrate": {"formula": "BN", "space_group": "F-43m", "lattice_lengths_A": [3.611, 3.611, 3.611], "face": "(110)", "cells_in_the_ending": 1, "outer_planes_before_relaxing": "BN, BN at 1.3 Å, BN at 2.6 Å", "on_the_relaxed_bare_face": "each element's outermost atom lies at a depth of 0.0 Å for N and 0.2 Å for B", "hse06_gap_eV": 5.79, "r2scan_rvv10_gap_without_spin_orbit_coupling_eV": 4.96, "spin_orbit_coupling_included": false, "bare_ionisation_energy_eV": 7.94, "bare_electron_affinity_eV": 2.15}, "film": {"formula": "AlP", "space_group": "F-43m", "lattice_lengths_A": [5.464, 5.464, 5.464], "face": "(110)", "cells_in_the_ending": 1, "outer_planes_before_relaxing": "AlP, AlP at 1.9 Å", "on_the_relaxed_bare_face": "each element's outermost atom lies at a depth of 0.0 Å for P and 0.6 Å for Al", "note": "The lattice lengths are the unstrained crystal's, and the bare levels the strained film's.", "hse06_gap_eV": 2.27, "r2scan_rvv10_gap_without_spin_orbit_coupling_eV": 1.86, "spin_orbit_coupling_included": false, "bare_ionisation_energy_eV": 6.24, "bare_electron_affinity_eV": 3.97}, "fit": "4 cells of AlP(110) on 9 of BN(110), with [1-10] along [1-1-4], in 83.0 Å² and 278 atoms; the film is strained by −0.9% and −0.9% in the plane and +0.6% along its normal", "values": {"valence_offset_eV": 1.53, "conduction_offset_eV": -2.0, "work_of_separation_J_per_m2": 0.53, "shortest_distance_across_A": 2.0, "interface_dipole_eV": -0.17, "alignment": "straddling (type I), with the lower conduction edge in AlP and the higher valence edge in AlP"}, "standard_errors": {}, "definitions": {"valence_offset_eV": "The film's valence edge less the substrate's.", "conduction_offset_eV": "The film's conduction edge less the substrate's.", "work_of_separation_J_per_m2": "The energy to part the interface into two relaxed slabs, with the film still strained.", "shortest_distance_across_A": "The shortest distance between an atom of the substrate and one of the film.", "interface_dipole_eV": "How far joining raises the film's levels against the substrate's, from where a common vacuum level puts them."}, "search": ["the learned potential PET-MAD, with D3's dispersion, relaxed 32 placings, and has a work of separation of 0.48 J/m² for this one", "BN ends, before relaxing and in one cell of its face, in BN, BN at 1.3 Å, BN at 2.6 Å", "AlP ends, before relaxing and in one cell of its face, in AlP, AlP at 1.9 Å"], "other_endings": [], "bonding": "shortest distance across 2.00 Å (Al–N, the film's atom first); contacts within 1.17 times their covalent radii and 0.7 Å of both atoms' shortest: Al–N 4.8 per nm² at 2.00–2.07 Å, P–B 4.8 per nm² at 2.02–2.19 Å", "structure": {"cell_A": [[2.553, 7.221, 0.0], [-10.212, 3.611, 0.0], [0.0, 0.0, 46.08]], "symbols": "B N B N B N B N B N B N B N B N B N B N B N B N B N B N B N B N B N B N B N B N B N B N B N B N B N B N B N B N B N B N B N B N B N B N B N B N B N B N B N B N B N B N B N B N B N B N B N B N B N B N B N B N B N B N B N B N B N B N B N B N B N B N B N B N B N B N B N B N B N B N B N B N B N B N B N B N B N B N B N B N B N B N B N B N B N B N B N B N B N B N B N B N B N B N B N B N B N B N B N Al P Al P Al P Al P Al P Al P Al P Al P Al P Al P Al P Al P Al P Al P Al P Al P Al P Al P Al P Al P Al P Al P Al P Al P Al P Al P Al P Al P Al P Al P Al P Al P Al P Al P Al P Al P Al P Al P Al P Al P", "substrate_atoms": 198, "positions_from_the_learned_potential_A": [[-7.66, 7.03, 7.21], [-6.38, 6.38, 6.99], [-6.38, 5.41, 8.21], [-7.66, 4.53, 8.23], [-7.66, 3.61, 9.55], [-6.38, 6.32, 9.54], [-6.38, 5.42, 10.81], [-7.66, 4.51, 10.81], [-7.66, 7.22, 12.08], [-6.38, 6.32, 12.08], [-6.38, 5.42, 13.36], [-7.66, 4.51, 13.36], [-7.66, 3.61, 14.64], [-6.38, 6.32, 14.64], [-6.38, 5.42, 15.91], [-7.66, 4.51, 15.91], [-7.65, 3.62, 17.19], [-6.38, 6.33, 17.19], [-6.38, 5.41, 18.46], [-7.67, 4.55, 18.49], [-7.67, 3.71, 19.78], [-6.34, 6.41, 19.66], [-7.66, 10.64, 7.21], [-6.38, 9.99, 6.99], [-6.38, 9.02, 8.21], [-7.66, 8.14, 8.23], [-7.66, 7.22, 9.55], [-6.38, 9.93, 9.54], [-6.38, 9.03, 10.81], [-7.66, 8.12, 10.81], [-10.21, 3.61, 12.08], [-6.38, 9.93, 12.08], [-6.38, 9.03, 13.36], [-7.66, 8.12, 13.36], [-7.66, 7.22, 14.64], [-6.38, 9.93, 14.64], [-6.38, 9.03, 15.91], [-7.66, 8.12, 15.91], [-7.66, 7.21, 17.14], [-6.38, 9.94, 17.2], [-6.37, 9.04, 18.45], [-7.65, 8.17, 18.47], [-7.67, 7.1, 19.48], [-6.42, 9.97, 19.81], [-5.11, 7.03, 7.21], [-3.83, 6.38, 6.99], [-3.83, 5.41, 8.21], [-5.11, 4.53, 8.23], [-5.11, 3.61, 9.55], [-3.83, 6.32, 9.54], [-3.83, 5.42, 10.81], [-5.11, 4.51, 10.81], [-5.11, 7.22, 12.08], [-3.83, 6.32, 12.08], [-3.83, 5.42, 13.36], [-5.11, 4.51, 13.36], [-5.11, 3.61, 14.64], [-3.83, 6.32, 14.64], [-3.83, 5.42, 15.91], [-5.11, 4.51, 15.91], [-5.09, 3.61, 17.15], [-3.83, 6.33, 17.2], [-3.82, 5.45, 18.5], [-5.1, 4.55, 18.49], [-5.09, 3.45, 19.49], [-3.83, 6.42, 19.75], [-7.66, 3.42, 7.21], [-6.38, 2.76, 6.99], [-3.83, 9.02, 8.21], [-5.11, 8.14, 8.23], [-5.11, 7.22, 9.55], [-6.38, 2.71, 9.54], [-3.83, 9.03, 10.81], [-5.11, 8.12, 10.81], [-7.66, 3.61, 12.08], [-6.38, 2.71, 12.08], [-3.83, 9.03, 13.36], [-5.11, 8.12, 13.36], [-5.11, 7.22, 14.64], [-6.38, 2.71, 14.64], [-3.83, 9.03, 15.91], [-5.11, 8.12, 15.91], [-5.1, 7.22, 17.14], [-6.38, 2.72, 17.21], [-3.81, 9.05, 18.5], [-5.1, 8.2, 18.48], [-5.04, 7.11, 19.47], [-6.39, 2.82, 19.82], [-2.55, 7.03, 7.21], [-1.28, 6.38, 6.99], [-1.28, 5.41, 8.21], [-2.55, 4.53, 8.23], [-2.55, 3.61, 9.55], [-1.28, 6.32, 9.54], [-1.28, 5.42, 10.81], [-2.55, 4.51, 10.81], [-2.55, 7.22, 12.08], [-1.28, 6.32, 12.08], [-1.28, 5.42, 13.36], [-2.55, 4.51, 13.36], [-2.55, 3.61, 14.64], [-1.28, 6.32, 14.64], [-1.28, 5.42, 15.91], [-2.55, 4.51, 15.91], [-2.56, 3.62, 17.18], [-1.28, 6.32, 17.18], [-1.28, 5.39, 18.44], [-2.56, 4.55, 18.48], [-2.62, 3.61, 19.72], [-1.22, 6.26, 19.68], [-5.11, 3.42, 7.21], [-3.83, 2.76, 6.99], [-3.83, 1.8, 8.21], [-2.55, 8.14, 8.23], [-2.55, 7.22, 9.55], [-3.83, 2.71, 9.54], [-3.83, 1.81, 10.81], [-2.55, 8.12, 10.81], [-5.11, 3.61, 12.08], [-3.83, 2.71, 12.08], [-3.83, 1.81, 13.36], [-2.55, 8.12, 13.36], [-2.55, 7.22, 14.64], [-3.83, 2.71, 14.64], [-3.83, 1.81, 15.91], [-2.55, 8.12, 15.91], [-2.56, 7.23, 17.19], [-3.82, 2.71, 17.17], [-3.85, 1.82, 18.45], [-2.55, 8.15, 18.51], [-2.5, 7.17, 19.77], [-3.85, 2.76, 19.63], [-0.0, 3.42, 7.21], [-8.94, 6.38, 6.99], [-8.94, 5.41, 8.21], [-0.0, 0.92, 8.23], [-7.66, 10.83, 9.55], [-8.94, 6.32, 9.54], [-8.94, 5.42, 10.81], [0.0, 0.9, 10.81], [0.0, 3.61, 12.08], [-8.94, 6.32, 12.08], [-8.94, 5.42, 13.36], [0.0, 0.9, 13.36], [-7.66, 10.83, 14.64], [-8.94, 6.32, 14.64], [-8.94, 5.42, 15.91], [0.0, 0.9, 15.91], [-7.66, 10.83, 17.15], [-8.93, 6.32, 17.18], [-8.93, 5.43, 18.47], [0.0, 0.92, 18.51], [-7.71, 10.66, 19.52], [-8.93, 6.43, 19.7], [-0.0, 7.03, 7.21], [1.28, 6.38, 6.99], [1.28, 5.41, 8.21], [-0.0, 4.53, 8.23], [0.0, 3.61, 9.55], [1.28, 6.32, 9.54], [1.28, 5.42, 10.81], [0.0, 4.51, 10.81], [0.0, 7.22, 12.08], [1.28, 6.32, 12.08], [1.28, 5.42, 13.36], [0.0, 4.51, 13.36], [0.0, 3.61, 14.64], [1.28, 6.32, 14.64], [1.28, 5.42, 15.91], [0.0, 4.51, 15.91], [-0.0, 3.6, 17.15], [1.28, 6.32, 17.19], [1.27, 5.41, 18.46], [-0.01, 4.52, 18.47], [-0.01, 3.42, 19.51], [1.26, 6.38, 19.75], [-2.55, 3.42, 7.21], [-1.28, 2.76, 6.99], [-1.28, 1.8, 8.21], [-2.55, 0.92, 8.23], [0.0, 7.22, 9.55], [-1.28, 2.71, 9.54], [-1.28, 1.81, 10.81], [0.0, 8.12, 10.81], [-2.55, 3.61, 12.08], [-1.28, 2.71, 12.08], [-1.28, 1.81, 13.36], [-2.55, 0.9, 13.36], [0.0, 7.22, 14.64], [-1.28, 2.71, 14.64], [-1.28, 1.81, 15.91], [-2.55, 0.9, 15.91], [-0.01, 7.21, 17.14], [-1.28, 2.71, 17.2], [-1.3, 1.81, 18.47], [-2.56, 0.92, 18.48], [0.01, 7.04, 19.48], [-1.3, 2.71, 19.76], [2.01, 6.14, 38.47], [0.32, 4.71, 39.09], [-0.79, 5.1, 37.05], [-6.55, 9.17, 36.95], [-7.83, 9.62, 35.0], [0.45, 4.66, 35.04], [-0.8, 5.1, 33.08], [-6.55, 9.17, 33.08], [-7.82, 9.61, 31.14], [0.47, 4.65, 31.14], [-0.8, 5.1, 29.2], [-6.55, 9.17, 29.2], [-7.82, 9.61, 27.25], [0.47, 4.65, 27.25], [-0.65, 5.0, 25.24], [-6.6, 9.22, 25.27], [-7.77, 9.64, 23.24], [0.56, 4.65, 23.14], [-0.99, 5.72, 21.62], [-6.34, 8.92, 21.41], [-3.1, 7.95, 38.47], [-4.78, 6.51, 39.09], [-5.9, 6.91, 37.05], [-1.45, 7.36, 36.95], [-2.73, 7.82, 35.0], [-4.66, 6.47, 35.04], [-5.9, 6.9, 33.08], [-1.44, 7.36, 33.08], [-2.71, 7.81, 31.14], [-4.64, 6.46, 31.14], [-5.9, 6.9, 29.2], [-1.44, 7.36, 29.2], [-2.71, 7.81, 27.25], [-4.64, 6.46, 27.25], [-5.99, 6.97, 25.37], [-1.34, 7.23, 25.4], [-2.72, 7.74, 23.64], [-4.73, 6.51, 23.44], [-6.16, 6.36, 21.57], [-1.72, 7.95, 21.57], [0.73, 2.53, 38.47], [-0.95, 1.1, 39.09], [-2.07, 1.49, 37.05], [-7.83, 5.56, 36.95], [-9.11, 6.01, 35.0], [-0.83, 1.05, 35.04], [-2.07, 1.49, 33.08], [-7.83, 5.55, 33.08], [-9.09, 6.0, 31.14], [-0.81, 1.04, 31.14], [-2.07, 1.49, 29.2], [-7.83, 5.55, 29.2], [-9.09, 6.0, 27.25], [-0.81, 1.04, 27.25], [-2.05, 1.48, 25.29], [-7.91, 5.63, 25.25], [-9.12, 5.88, 23.2], [-0.89, 1.04, 23.24], [-2.19, 2.02, 21.53], [-7.71, 4.67, 21.66], [-4.38, 4.34, 38.47], [-6.06, 2.9, 39.09], [-7.18, 3.3, 37.05], [-2.72, 3.75, 36.95], [-4.0, 4.21, 35.0], [-5.94, 2.86, 35.04], [-7.18, 3.29, 33.08], [-2.72, 3.75, 33.08], [-3.99, 4.2, 31.14], [-5.91, 2.85, 31.14], [-7.18, 3.29, 29.2], [-2.72, 3.75, 29.2], [-3.99, 4.2, 27.25], [-5.91, 2.85, 27.25], [-7.27, 3.38, 25.41], [-2.64, 3.75, 25.34], [-4.03, 4.28, 23.53], [-5.76, 2.75, 23.8], [-6.7, 2.57, 21.75], [-2.71, 4.24, 21.65]], "relaxed_positions_A": [[-7.66, 7.03, 7.21], [-6.38, 6.38, 6.99], [-6.38, 5.41, 8.21], [-7.66, 4.53, 8.23], [-7.66, 3.61, 9.55], [-6.38, 6.32, 9.54], [-6.38, 5.42, 10.81], [-7.66, 4.51, 10.81], [-7.66, 7.22, 12.08], [-6.38, 6.32, 12.08], [-6.38, 5.42, 13.36], [-7.66, 4.51, 13.36], [-7.66, 3.61, 14.64], [-6.38, 6.32, 14.64], [-6.38, 5.42, 15.91], [-7.66, 4.51, 15.91], [-7.66, 3.62, 17.19], [-6.38, 6.32, 17.19], [-6.38, 5.41, 18.49], [-7.66, 4.57, 18.47], [-7.74, 3.67, 19.71], [-6.31, 6.35, 19.71], [-7.66, 10.64, 7.21], [-6.38, 9.99, 6.99], [-6.38, 9.02, 8.21], [-7.66, 8.14, 8.23], [-7.66, 7.22, 9.55], [-6.38, 9.93, 9.54], [-6.38, 9.03, 10.81], [-7.66, 8.12, 10.81], [-10.21, 3.61, 12.08], [-6.38, 9.93, 12.08], [-6.38, 9.03, 13.36], [-7.66, 8.12, 13.36], [-7.66, 7.22, 14.64], [-6.38, 9.93, 14.64], [-6.38, 9.03, 15.91], [-7.66, 8.12, 15.91], [-7.66, 7.23, 17.19], [-6.37, 9.94, 17.17], [-6.39, 9.05, 18.48], [-7.64, 8.15, 18.48], [-7.62, 7.23, 19.75], [-6.41, 10.02, 19.64], [-5.11, 7.03, 7.21], [-3.83, 6.38, 6.99], [-3.83, 5.41, 8.21], [-5.11, 4.53, 8.23], [-5.11, 3.61, 9.55], [-3.83, 6.32, 9.54], [-3.83, 5.42, 10.81], [-5.11, 4.51, 10.81], [-5.11, 7.22, 12.08], [-3.83, 6.32, 12.08], [-3.83, 5.42, 13.36], [-5.11, 4.51, 13.36], [-5.11, 3.61, 14.64], [-3.83, 6.32, 14.64], [-3.83, 5.42, 15.91], [-5.11, 4.51, 15.91], [-5.1, 3.6, 17.18], [-3.83, 6.31, 17.19], [-3.82, 5.42, 18.53], [-5.11, 4.51, 18.51], [-5.12, 3.4, 19.54], [-3.81, 6.39, 19.77], [-7.66, 3.42, 7.21], [-6.38, 2.76, 6.99], [-3.83, 9.02, 8.21], [-5.11, 8.14, 8.23], [-5.11, 7.22, 9.55], [-6.38, 2.71, 9.54], [-3.83, 9.03, 10.81], [-5.11, 8.12, 10.81], [-7.66, 3.61, 12.08], [-6.38, 2.71, 12.08], [-3.83, 9.03, 13.36], [-5.11, 8.12, 13.36], [-5.11, 7.22, 14.64], [-6.38, 2.71, 14.64], [-3.83, 9.03, 15.91], [-5.11, 8.12, 15.91], [-5.1, 7.21, 17.17], [-6.38, 2.71, 17.21], [-3.83, 9.01, 18.51], [-5.1, 8.16, 18.48], [-5.05, 7.07, 19.51], [-6.44, 2.75, 19.81], [-2.55, 7.03, 7.21], [-1.28, 6.38, 6.99], [-1.28, 5.41, 8.21], [-2.55, 4.53, 8.23], [-2.55, 3.61, 9.55], [-1.28, 6.32, 9.54], [-1.28, 5.42, 10.81], [-2.55, 4.51, 10.81], [-2.55, 7.22, 12.08], [-1.28, 6.32, 12.08], [-1.28, 5.42, 13.36], [-2.55, 4.51, 13.36], [-2.55, 3.61, 14.64], [-1.28, 6.32, 14.64], [-1.28, 5.42, 15.91], [-2.55, 4.51, 15.91], [-2.56, 3.61, 17.19], [-1.28, 6.31, 17.18], [-1.28, 5.36, 18.45], [-2.56, 4.51, 18.49], [-2.64, 3.55, 19.73], [-1.21, 6.23, 19.67], [-5.11, 3.42, 7.21], [-3.83, 2.76, 6.99], [-3.83, 1.8, 8.21], [-2.55, 8.14, 8.23], [-2.55, 7.22, 9.55], [-3.83, 2.71, 9.54], [-3.83, 1.81, 10.81], [-2.55, 8.12, 10.81], [-5.11, 3.61, 12.08], [-3.83, 2.71, 12.08], [-3.83, 1.81, 13.36], [-2.55, 8.12, 13.36], [-2.55, 7.22, 14.64], [-3.83, 2.71, 14.64], [-3.83, 1.81, 15.91], [-2.55, 8.12, 15.91], [-2.56, 7.21, 17.21], [-3.83, 2.7, 17.16], [-3.85, 1.79, 18.47], [-2.54, 8.12, 18.5], [-2.49, 7.14, 19.78], [-3.88, 2.71, 19.65], [-0.0, 3.42, 7.21], [-8.94, 6.38, 6.99], [-8.94, 5.41, 8.21], [-0.0, 0.92, 8.23], [-7.66, 10.83, 9.55], [-8.94, 6.32, 9.54], [-8.94, 5.42, 10.81], [0.0, 0.9, 10.81], [0.0, 3.61, 12.08], [-8.94, 6.32, 12.08], [-8.94, 5.42, 13.36], [0.0, 0.9, 13.36], [-7.66, 10.83, 14.64], [-8.94, 6.32, 14.64], [-8.94, 5.42, 15.91], [0.0, 0.9, 15.91], [-7.65, 10.82, 17.16], [-8.93, 6.32, 17.18], [-8.92, 5.46, 18.51], [-0.0, 0.94, 18.48], [-7.67, 10.66, 19.49], [-8.92, 6.42, 19.76], [-0.0, 7.03, 7.21], [1.28, 6.38, 6.99], [1.28, 5.41, 8.21], [-0.0, 4.53, 8.23], [0.0, 3.61, 9.55], [1.28, 6.32, 9.54], [1.28, 5.42, 10.81], [0.0, 4.51, 10.81], [0.0, 7.22, 12.08], [1.28, 6.32, 12.08], [1.28, 5.42, 13.36], [0.0, 4.51, 13.36], [0.0, 3.61, 14.64], [1.28, 6.32, 14.64], [1.28, 5.42, 15.91], [0.0, 4.51, 15.91], [0.01, 3.59, 17.17], [1.27, 6.31, 17.18], [1.28, 5.38, 18.49], [-0.01, 4.48, 18.48], [0.02, 3.39, 19.55], [1.27, 6.37, 19.73], [-2.55, 3.42, 7.21], [-1.28, 2.76, 6.99], [-1.28, 1.8, 8.21], [-2.55, 0.92, 8.23], [0.0, 7.22, 9.55], [-1.28, 2.71, 9.54], [-1.28, 1.81, 10.81], [0.0, 8.12, 10.81], [-2.55, 3.61, 12.08], [-1.28, 2.71, 12.08], [-1.28, 1.81, 13.36], [-2.55, 0.9, 13.36], [0.0, 7.22, 14.64], [-1.28, 2.71, 14.64], [-1.28, 1.81, 15.91], [-2.55, 0.9, 15.91], [-0.01, 7.2, 17.16], [-1.28, 2.7, 17.19], [-1.29, 1.79, 18.48], [-2.56, 0.9, 18.47], [0.02, 7.03, 19.49], [-1.3, 2.67, 19.77], [1.91, 5.88, 38.5], [0.23, 4.44, 39.12], [-0.89, 4.84, 37.07], [-6.65, 8.9, 36.97], [-7.93, 9.36, 35.03], [0.35, 4.4, 35.07], [-0.89, 4.83, 33.11], [-6.64, 8.9, 33.11], [-7.91, 9.35, 31.17], [0.38, 4.39, 31.17], [-0.89, 4.83, 29.22], [-6.64, 8.9, 29.22], [-7.91, 9.35, 27.28], [0.38, 4.39, 27.28], [-0.83, 4.73, 25.27], [-6.68, 8.95, 25.32], [-7.91, 9.32, 23.32], [0.37, 4.42, 23.19], [-1.0, 5.63, 21.61], [-6.85, 8.19, 21.56], [-3.19, 7.68, 38.5], [-4.88, 6.25, 39.12], [-5.99, 6.64, 37.07], [-1.54, 7.1, 36.97], [-2.82, 7.55, 35.03], [-4.75, 6.2, 35.07], [-6.0, 6.64, 33.11], [-1.54, 7.09, 33.11], [-2.8, 7.54, 31.17], [-4.73, 6.19, 31.17], [-6.0, 6.64, 29.22], [-1.54, 7.09, 29.22], [-2.8, 7.54, 27.28], [-4.73, 6.19, 27.28], [-6.03, 6.69, 25.36], [-1.43, 6.99, 25.43], [-2.77, 7.51, 23.63], [-4.69, 6.15, 23.53], [-6.13, 6.02, 21.68], [-1.63, 7.88, 21.6], [0.64, 2.27, 38.5], [-1.05, 0.83, 39.12], [-2.16, 1.23, 37.07], [-7.92, 5.29, 36.97], [-9.2, 5.74, 35.03], [-0.92, 0.79, 35.07], [-2.17, 1.22, 33.11], [-7.92, 5.29, 33.11], [-9.19, 5.74, 31.17], [-0.9, 0.78, 31.17], [-2.17, 1.22, 29.22], [-7.92, 5.29, 29.22], [-9.19, 5.74, 27.28], [-0.9, 0.78, 27.28], [-2.11, 1.18, 25.29], [-7.98, 5.37, 25.27], [-9.18, 5.68, 23.21], [-0.92, 0.79, 23.25], [-2.1, 1.94, 21.53], [-7.84, 4.49, 21.64], [-4.47, 4.07, 38.5], [-6.15, 2.64, 39.12], [-7.27, 3.03, 37.07], [-2.82, 3.49, 36.97], [-4.1, 3.94, 35.03], [-6.03, 2.59, 35.07], [-7.27, 3.03, 33.11], [-2.81, 3.48, 33.11], [-4.08, 3.93, 31.17], [-6.01, 2.58, 31.17], [-7.27, 3.03, 29.22], [-2.81, 3.48, 29.22], [-4.08, 3.93, 27.28], [-6.01, 2.58, 27.28], [-7.34, 3.11, 25.39], [-2.79, 3.42, 25.35], [-4.16, 3.9, 23.51], [-6.02, 2.46, 23.6], [-7.28, 2.26, 21.6], [-2.76, 4.15, 21.66]], "largest_force_eV_per_A": 0.196}, "run_times": ["structure search with the learned potential PET-MAD and D3 (278 atoms): 1,036 s on 16 vCPUs (AMD EPYC).", "r²SCAN+rVV10 potentials and edges of a bulk crystal in our DFT code, 2 runs (2 atoms): 5 to 12 s each on 16 vCPUs (AMD EPYC).", "HSE06 band edges of a bulk crystal in our DFT code, 2 runs (2 atoms): 4 to 6 s each on 16 vCPUs (AMD EPYC).", "r²SCAN+rVV10 relaxation of a slab in our DFT code, 3 runs (80 to 278 atoms): 33 to 814 s each on 16 vCPUs (AMD EPYC).", "r²SCAN+rVV10 single point of a slab in our DFT code, 3 runs (80 to 278 atoms): 17 to 124 s each on 16 vCPUs (AMD EPYC)."]}